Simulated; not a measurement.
{"formula": "Ca2ZnSn", "space_group": "P2_1/m", "property": "Bader charges", "method": {"name": "r²SCAN, with Bader's analysis of the density", "program": "our DFT code", "known_error": "In our tests on over 100 crystals, our DFT code's and VASP's mean charges of an element differed by 0.01 e in the median, and by about 0.3 e at most, in perchlorates, where our DFT code's match a calculation with all the electrons."}, "notes": ["A Bader charge is not an oxidation state: in a salt it's usually smaller, and in an alloy it also counts how the atoms share the space.", "Our own script averages the atoms' charges, and gives any maximum of the density on a bond between two like atoms of a non-metal or metalloid to those atoms.", "Electrons between the atoms, as in an electride, count as an atom's unless the density has a maximum there.", "The values leave out spin–orbit coupling."], "caution": "The crystal's structure or ground state is in some doubt; see the notes after the results.", "values": {"mean_charges_e": {"Ca": 1.35, "Zn": -0.93, "Sn": -1.78}, "mean_basin_volumes_Å3": {"Ca": 16.1, "Zn": 32.4, "Sn": 46.4}}, "structure": {"cell": {"a": 6.251, "b": 4.562, "c": 8.257, "beta": 109.35}, "sites": [["Ca", "2e", 0.2082, 0.25, 0.4185], ["Ca", "2e", 0.21, 0.25, 0.9356], ["Zn", "2e", 0.6428, 0.25, 0.7871], ["Sn", "2e", 0.6484, 0.25, 0.2867]], "relaxed_in": "r²SCAN", "starting_structure": "a guess, made by putting other elements into a known structure and scaling its cell"}, "ground_state": {"method": "r²SCAN", "program": "our DFT code", "energy_above_hull_meV_per_atom": 47, "magnetic_order": "none"}, "notes_on_the_results": {"notes": ["The remaining notes are on the crystal's structure and ground state.", "The ground state's bands, in r²SCAN, touch or overlap only slightly, and that functional can close a real gap."]}, "run_times": {"this_property": ["Our DFT code, r²SCAN single point with Bader charges (8 atoms, 420 k-points): 23 s on 16 vCPUs (Intel Xeon)."]}}